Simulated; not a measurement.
{"material": "I-4m2 KGa₃(110) on R-3m SnSb₂Te₄(0001)", "family": "junctions of semiconductors and insulators", "design": {"substrate": "SnSb2Te4", "film": "KGa3", "fit": 1}, "method": "One abrupt interface between two stoichiometric slabs in vacuum, at 0 K, with the film strained to the substrate. Indices are on the axes of each space group's standard setting. Each crystal was relaxed beforehand in r²SCAN+rVV10 in VASP. The learned potential PET-MAD ranked its faces and endings, and with D3 chose the arrangement, and but for magnetic metals and some other magnets set the film's thinning and inner displacements and each slab's far face, which DFT holds as they are. r²SCAN+rVV10 in our DFT code (PAW, 480 eV, dipole correction) relaxed up to 6 Å on each side of the interface, and the same atoms of each slab alone, for up to three pairs of endings. The values are those of the pair with the highest work of separation less the cost of its two cuts, which is the potential's less what the bare slabs gain in DFT. Band edges are those of the unstrained bulk crystals in HSE06, plus any spin–orbit shift from r²SCAN in VASP, lined up by the atoms' potentials in each slab's middle, and followed to the interface along any field there.", "check_against_measurements": {"summary": "The valence offsets were compared with published measurements on 103 pairs, whatever face was measured, and the conduction offsets on 40, many of them derived from measured gaps. They were 0.91 and 0.93 eV off (root mean square). Half of the valence offsets were within 0.38 eV, but 19 missed by over 1 eV, and the worst by 3.9 eV. Sorted afterwards, those with a face that is said to be made neutral by a partly filled plane, or with a warning of a field, did no better than predicting no change, and those with a gap of over 6 eV were about 1.2 eV off. The work and the dipole are unchecked. About a fifth of the library was added after this comparison: most of its magnets, ordered alloys and semimetals, every crystal of over 24 atoms, and those with Pr, Nd or a noble gas.", "properties": {"valence offset": {"bar": "missed, with a mean error in a change of 0.92 eV, against a bar of 0.35 and 1.76 for predicting no change", "least_change_taken_as_resolved": "0.95 eV"}, "conduction offset": {"bar": "missed, with a mean error in a change of 0.70 eV, against a bar of 0.35 and 1.42 for predicting no change", "least_change_taken_as_resolved": "0.95 eV"}}}, "known_limit": "Our DFT code often warns that a k-mesh, which is shifted off Γ, lacks the crystal's symmetry. For 107 bulk crystals with that warning, the HSE06 gaps were within 0.1 eV of VASP's. Its effect on the slabs is untested.", "warnings": ["Spin–orbit coupling may close or invert SnSb₂Te₄'s gap, which these edges don't allow for, so they may be out by a few tenths of an eV.", "Nothing tests how far the two crystals would react in time, or whether this interface could be grown. Other faces, endings or oxygen contents can give very different values."], "caution": "Some of these results are doubtful; see the notes after them.", "substrate": {"formula": "SnSb2Te4", "space_group": "R-3m", "lattice_lengths_A": [4.333, 4.333, 42.31], "face": "(0001)", "cells_in_the_ending": 1, "outer_planes_before_relaxing": "Te, Sb at 1.7 Å", "on_the_relaxed_bare_face": "each element's outermost atom lies at a depth of 0.0 Å for Te, 1.7 Å for Sb and 5.5 Å for Sn", "hse06_gap_eV": 0.22, "r2scan_rvv10_gap_without_spin_orbit_coupling_eV": 0.43, "spin_orbit_coupling_included": true, "bare_ionisation_energy_eV": 4.8, "bare_electron_affinity_eV": 4.58}, "film": {"formula": "KGa3", "space_group": "I-4m2", "lattice_lengths_A": [6.18, 6.18, 14.661], "face": "(110)", "cells_in_the_ending": 1, "outer_planes_before_relaxing": "K, Ga₂ at 0.8 Å, Ga₂ at 1.3 Å, KGa at 2.2 Å (the cut goes through a plane of K₂, and leaves it partly filled, with K)", "on_the_relaxed_bare_face": "each element's outermost atom lies at a depth of 0.0 Å for K and 1.1 Å for Ga", "note": "The lattice lengths are the unstrained crystal's, and the bare levels the strained film's.", "hse06_gap_eV": 0.52, "r2scan_rvv10_gap_without_spin_orbit_coupling_eV": 0.38, "spin_orbit_coupling_included": true, "bare_ionisation_energy_eV": 3.05, "bare_electron_affinity_eV": 2.53}, "fit": "1 cell of KGa₃(110) on 4 of SnSb₂Te₄(0001), with [1-10] along [1-210], in 65.0 Å² and 128 atoms; the film is strained by +2.4% and −0.8% in the plane and −0.7% along its normal", "values": {"valence_offset_eV": 0.13, "conduction_offset_eV": 0.43, "work_of_separation_J_per_m2": 0.57, "shortest_distance_across_A": 2.69, "interface_dipole_eV": -1.62, "alignment": "between types I and II, as the two valence edges are nearly level"}, "standard_errors": {}, "definitions": {"valence_offset_eV": "The film's valence edge less the substrate's.", "conduction_offset_eV": "The film's conduction edge less the substrate's.", "work_of_separation_J_per_m2": "The energy to part the interface into two relaxed slabs, with the film still strained.", "shortest_distance_across_A": "The shortest distance between an atom of the substrate and one of the film.", "interface_dipole_eV": "How far joining raises the film's levels against the substrate's, from where a common vacuum level puts them."}, "search": ["the learned potential PET-MAD, with D3's dispersion, relaxed 32 placings, and has a work of separation of 0.63 J/m² for this one", "SnSb₂Te₄ ends, before relaxing and in one cell of its face, in Te, Sb at 1.7 Å", "KGa₃ ends, before relaxing and in one cell of its face, in K, Ga₂ at 0.8 Å, Ga₂ at 1.3 Å, KGa at 2.2 Å (the cut goes through a plane of K₂, and leaves it partly filled, with K)"], "other_endings": [], "bonding": "shortest distance across 2.69 Å (Ga–Te, the film's atom first); contacts within 1.17 times their covalent radii and 0.7 Å of both atoms' shortest: Ga–Te 4.6 per nm² at 2.69–2.80 Å, K–Te 6.2 per nm² at 3.24–3.56 Å", "structure": {"cell_A": [[8.666, 0.0, 0.0], [-4.333, 7.505, 0.0], [0.0, 0.0, 67.2]], "symbols": "Te Sb Te Sn Te Sb Te Te Sb Te Sn Te Sb Te Te Sb Te Sn Te Sb Te Te Sb Te Sn Te Sb Te Te Sb Te Sn Te Sb Te Te Sb Te Sn Te Sb Te Te Sb Te Sn Te Sb Te Te Sb Te Sn Te Sb Te K Ga Ga Ga Ga K Ga Ga Ga Ga Ga K K Ga Ga Ga Ga K Ga Ga Ga Ga Ga K K Ga Ga Ga Ga K Ga Ga Ga Ga Ga K K Ga Ga Ga Ga K Ga Ga Ga Ga Ga K K Ga Ga Ga Ga K Ga Ga Ga Ga Ga K K Ga Ga Ga Ga K Ga Ga Ga Ga Ga K", "substrate_atoms": 56, "positions_from_the_learned_potential_A": [[2.17, 1.25, 7.15], [0.0, 0.01, 8.81], [-0.0, 2.5, 10.8], [2.17, 1.25, 12.67], [0.0, 0.0, 14.55], [-0.0, 2.5, 16.53], [2.17, 1.25, 18.18], [0.0, 0.0, 21.26], [0.0, 2.5, 22.92], [2.17, 1.25, 24.89], [0.0, 0.0, 26.77], [0.01, 2.47, 28.73], [2.12, 1.27, 30.52], [2.1, 3.63, 32.36], [0.0, 5.01, 7.15], [-2.16, 3.76, 8.81], [-2.17, 6.26, 10.8], [0.0, 5.0, 12.67], [-2.17, 3.75, 14.55], [-2.17, 6.25, 16.53], [-0.0, 5.0, 18.18], [-2.17, 3.75, 21.26], [-2.17, 6.25, 22.92], [-0.0, 5.0, 24.89], [-2.17, 3.75, 26.77], [-2.19, 6.22, 28.71], [-0.13, 4.93, 30.82], [0.08, 7.42, 32.38], [6.5, 1.25, 7.15], [4.34, 0.01, 8.81], [4.33, 2.5, 10.8], [6.5, 1.25, 12.67], [4.33, 0.0, 14.55], [4.33, 2.5, 16.53], [6.5, 1.25, 18.18], [4.33, 0.0, 21.26], [4.33, 2.5, 22.92], [6.5, 1.25, 24.89], [4.33, 0.0, 26.77], [4.33, 2.52, 28.65], [6.46, 1.32, 30.67], [-2.05, 3.75, 32.97], [4.33, 5.01, 7.15], [2.17, 3.76, 8.81], [2.16, 6.26, 10.8], [4.33, 5.0, 12.67], [2.17, 3.75, 14.55], [2.17, 6.25, 16.53], [4.33, 5.0, 18.18], [2.17, 3.75, 21.26], [2.17, 6.25, 22.92], [4.33, 5.0, 24.89], [2.17, 3.75, 26.77], [2.13, 6.23, 28.9], [4.29, 5.0, 30.53], [0.02, 0.18, 32.25], [4.2, 4.1, 60.05], [-1.08, 6.16, 59.09], [0.9, 2.56, 59.07], [-1.29, 3.72, 58.73], [1.13, 5.01, 58.74], [6.51, 0.57, 58.27], [2.08, 0.6, 58.11], [2.95, 4.84, 56.93], [5.57, 3.84, 56.92], [3.39, 2.27, 56.69], [-3.52, 6.41, 56.69], [-0.11, 2.45, 55.65], [-0.02, 6.27, 55.67], [3.46, 6.44, 54.86], [5.08, 2.24, 54.85], [3.0, 3.84, 54.44], [5.53, 4.85, 54.43], [2.1, 0.59, 53.54], [6.43, 0.59, 53.52], [-1.33, 4.78, 52.66], [1.2, 3.9, 52.66], [-0.86, 2.25, 52.22], [0.73, 6.44, 52.22], [4.32, 2.52, 51.39], [4.21, 6.16, 51.39], [-1.02, 6.38, 50.52], [0.89, 2.3, 50.52], [-1.33, 3.84, 50.1], [1.2, 4.85, 50.09], [6.43, 0.59, 49.2], [2.1, 0.59, 49.18], [3.01, 4.78, 48.33], [5.53, 3.9, 48.33], [3.48, 2.25, 47.88], [-3.61, 6.44, 47.88], [-0.01, 2.52, 47.05], [-0.12, 6.16, 47.05], [3.32, 6.38, 46.18], [5.22, 2.3, 46.18], [3.0, 3.84, 45.76], [5.53, 4.85, 45.75], [2.1, 0.59, 44.86], [6.43, 0.59, 44.84], [-1.33, 4.78, 43.99], [1.2, 3.9, 43.99], [-0.86, 2.25, 43.54], [0.73, 6.44, 43.54], [4.32, 2.52, 42.71], [4.21, 6.16, 42.71], [-1.02, 6.38, 41.84], [0.89, 2.3, 41.84], [-1.33, 3.84, 41.43], [1.2, 4.85, 41.42], [6.43, 0.59, 40.53], [2.1, 0.59, 40.5], [2.99, 4.79, 39.65], [5.53, 3.86, 39.64], [3.46, 2.23, 39.16], [-3.6, 6.43, 39.23], [0.0, 2.37, 38.3], [-0.14, 6.29, 38.34], [3.33, 6.44, 37.51], [5.15, 2.32, 37.36], [2.91, 3.87, 37.12], [5.55, 4.86, 37.18], [2.47, 0.96, 35.06], [6.42, 0.59, 36.06], [-1.33, 5.05, 35.38], [1.07, 3.89, 35.29], [-0.78, 2.21, 34.82], [0.74, 6.4, 34.86], [4.0, 5.35, 34.4]], "relaxed_positions_A": [[2.17, 1.25, 7.15], [0.0, 0.01, 8.81], [-0.0, 2.5, 10.8], [2.17, 1.25, 12.67], [0.0, 0.0, 14.55], [0.0, 2.5, 16.53], [2.17, 1.25, 18.18], [0.0, 0.0, 21.26], [0.0, 2.5, 22.92], [2.17, 1.25, 24.89], [0.0, 0.0, 26.77], [0.1, 2.44, 28.59], [2.41, 1.21, 30.64], [1.98, 3.71, 32.21], [0.0, 5.01, 7.15], [-2.16, 3.76, 8.81], [-2.17, 6.26, 10.8], [0.0, 5.0, 12.67], [-2.17, 3.75, 14.55], [-2.17, 6.25, 16.53], [0.0, 5.0, 18.18], [-2.17, 3.75, 21.26], [-2.17, 6.25, 22.92], [0.0, 5.0, 24.89], [-2.17, 3.75, 26.77], [-2.16, 6.21, 28.67], [-0.76, 4.33, 31.31], [0.22, 7.51, 32.38], [6.5, 1.25, 7.15], [4.34, 0.01, 8.81], [4.33, 2.5, 10.8], [6.5, 1.25, 12.67], [4.33, 0.0, 14.55], [4.33, 2.5, 16.53], [6.5, 1.25, 18.18], [4.33, 0.0, 21.26], [4.33, 2.5, 22.92], [6.5, 1.25, 24.89], [4.33, 0.0, 26.77], [4.38, 2.52, 28.62], [6.77, 1.64, 30.61], [-2.38, 3.9, 33.67], [4.33, 5.01, 7.15], [2.17, 3.76, 8.81], [2.16, 6.26, 10.8], [4.33, 5.0, 12.67], [2.17, 3.75, 14.55], [2.17, 6.25, 16.53], [4.33, 5.0, 18.18], [2.17, 3.75, 21.26], [2.17, 6.25, 22.92], [4.33, 5.0, 24.89], [2.17, 3.75, 26.77], [2.15, 6.24, 28.66], [4.15, 5.17, 30.39], [0.1, 0.15, 32.13], [3.98, 4.28, 60.36], [-1.3, 6.34, 59.4], [0.69, 2.75, 59.38], [-1.51, 3.9, 59.04], [0.91, 5.19, 59.05], [6.29, 0.75, 58.58], [1.87, 0.79, 58.42], [2.74, 5.02, 57.24], [5.36, 4.02, 57.23], [3.18, 2.45, 57.0], [-3.73, 6.59, 57.0], [-0.33, 2.64, 55.96], [-0.24, 6.45, 55.98], [3.24, 6.62, 55.17], [4.86, 2.43, 55.16], [2.79, 4.02, 54.75], [5.31, 5.03, 54.74], [1.89, 0.77, 53.85], [6.22, 0.77, 53.83], [-1.54, 4.97, 52.97], [0.98, 4.08, 52.98], [-1.07, 2.43, 52.53], [0.51, 6.62, 52.53], [4.11, 2.71, 51.7], [4.0, 6.35, 51.7], [-1.23, 6.56, 50.83], [0.68, 2.49, 50.83], [-1.55, 4.02, 50.41], [0.98, 5.03, 50.4], [6.22, 0.77, 49.51], [1.89, 0.77, 49.49], [2.79, 4.97, 48.64], [5.32, 4.08, 48.64], [3.26, 2.43, 48.19], [-3.82, 6.62, 48.19], [-0.22, 2.71, 47.36], [-0.33, 6.35, 47.36], [3.1, 6.56, 46.49], [5.01, 2.49, 46.49], [2.79, 4.02, 46.07], [5.31, 5.03, 46.07], [1.89, 0.77, 45.17], [6.22, 0.77, 45.15], [-1.54, 4.97, 44.3], [0.98, 4.08, 44.3], [-1.07, 2.43, 43.85], [0.51, 6.62, 43.85], [4.11, 2.71, 43.02], [4.0, 6.35, 43.02], [-1.23, 6.56, 42.15], [0.68, 2.49, 42.15], [-1.55, 4.02, 41.74], [0.98, 5.03, 41.73], [6.22, 0.77, 40.84], [1.89, 0.77, 40.82], [2.75, 4.96, 39.96], [5.31, 4.09, 39.96], [3.28, 2.39, 39.48], [-3.86, 6.65, 39.56], [-0.17, 2.52, 38.57], [-0.43, 6.53, 38.58], [3.05, 6.66, 37.86], [4.97, 2.48, 37.69], [2.68, 4.09, 37.43], [5.22, 5.06, 37.45], [2.6, 1.46, 34.91], [6.16, 0.74, 36.37], [-1.58, 5.33, 35.81], [0.79, 4.14, 35.71], [-0.85, 2.31, 35.23], [0.46, 6.6, 35.02], [3.61, 5.73, 34.6]], "largest_force_eV_per_A": 0.03}, "notes_on_the_results": {"warnings": ["Alone, the slab of KGa₃ has states deep in its gap, as a face that isn't fully reconstructed does. Its bare levels, the dipole and the work may therefore be far from a real surface's, and so may the line-up where the crystals hardly bond.", "The joined cell has next to no gap in r²SCAN, so the offsets depend on how the states there are filled.", "The joined cell has rearranged, moving an atom of Te in SnSb₂Te₄ by 1.4 Å and an atom of K in KGa₃ by 1.9 Å, and another search could end elsewhere.", "Alone, the slab of KGa₃ has rearranged, moving an atom of K by 1.5 Å. Its bare levels are that slab's, and the work is measured against it."]}, "run_times": ["structure search with the learned potential PET-MAD and D3 (128 atoms): 241 s on 16 vCPUs (AMD EPYC).", "r²SCAN+rVV10 potentials and edges of a bulk crystal in our DFT code, 2 runs (7 to 12 atoms): 6 to 23 s each on 16 vCPUs (AMD EPYC, Intel Xeon).", "HSE06 band edges of a bulk crystal in our DFT code, 2 runs (7 to 12 atoms): 11 to 25 s each on 16 vCPUs (AMD EPYC, Intel Xeon).", "r²SCAN+rVV10 relaxation of a slab in our DFT code, 3 runs (56 to 128 atoms): 40 to 1,235 s each on 16 vCPUs (AMD EPYC, Intel Xeon).", "r²SCAN+rVV10 single point of a slab in our DFT code (128 atoms): 256 s on 60 vCPUs (Intel Xeon).", "r²SCAN+rVV10 single point of a slab in our DFT code, 2 runs (56 to 72 atoms): 35 to 142 s each on 16 vCPUs (AMD EPYC, Intel Xeon)."]}